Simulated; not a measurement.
{"material": "P6₃/mmc La(0001) on Pnnm RuSb₂(110)", "family": "metals on semiconductors and insulators", "design": {"substrate": "RuSb2", "film": "La", "fit": 1}, "method": "One abrupt interface between two stoichiometric slabs in vacuum, at 0 K, with the film strained to the substrate. Indices are on the axes of each space group's standard setting. Each crystal was relaxed beforehand in r²SCAN+rVV10 in VASP. The learned potential PET-MAD ranked its faces and endings, and with D3 chose the arrangement, and but for magnetic metals and some other magnets set the film's thinning and inner displacements and each slab's far face, which DFT holds as they are. r²SCAN+rVV10 in our DFT code (PAW, 480 eV, dipole correction) relaxed up to 6 Å on each side of the interface, and the same atoms of each slab alone, for up to three pairs of endings. The values are those of the pair with the highest work of separation less the cost of its two cuts, which is the potential's less what the bare slabs gain in DFT. Band edges are those of the unstrained bulk crystals in HSE06, plus any spin–orbit shift from r²SCAN in VASP, lined up by the atoms' potentials in each slab's middle, and followed to the interface along any field there.", "check_against_measurements": {"summary": "The barriers were compared with published measurements on 249 pairs, whatever face was measured and with a pair's two barriers related by its measured gap, and were 0.45 eV off for electrons and 0.53 for holes (root mean square), with the largest misses on wide gaps. Their differences between two substrates under one metal beat predicting none, though for electrons only narrowly without the gaps of over 5 eV, but those between two metals on one substrate didn't: they were 0.44 eV off against 0.38, though 70% of those measured at 0.2 eV or more had the right sign. The works were compared with those of 62 pairs, mostly from liquid drops on ceramics or glass and then raised by 28% (the median by which the solid metals' calculated surface energies exceed their liquids' measured surface tensions), and were 0.76 J/m² too high on average, most of all on nitrides, SiC and diamond, and their differences were worse than predicting none (1.04 against 0.54 J/m²). The dipole is unchecked. Where two metals' barriers were calculated to differ by 0.65 eV or more, the measured difference was typically a third of that, so a ranking of metals is the calculation's, and may not hold in real contacts. The 25 electron barriers that were calculated at 0.6 eV or less, with 1.5 eV or more for holes, were 0.5 eV too low on average. About a fifth of the library was added after this comparison: most of its magnets, ordered alloys and semimetals, every crystal of over 24 atoms, and those with Pr, Nd or a noble gas. Eleven electron barriers with those metals, seven of them Cr's, were then 0.77 eV off, or 0.43 without Cr on BN, which was 2.2 eV too low. Three more were stopped unfinished.", "properties": {"electron barrier": {"bar": "missed, with an error in a change of substrate of 0.63 eV, against a bar of 0.40 and 1.31 for predicting no change", "least_change_taken_as_resolved": "0.65 eV"}, "hole barrier": {"bar": "missed, with an error in a change of substrate of 0.80 eV, against a bar of 0.40 and 1.71 for predicting no change", "least_change_taken_as_resolved": "0.8 eV"}}, "failed": {"a barrier's change between two metals on one substrate": "an error of 0.44 eV, against a bar of 0.40 and 0.38 for predicting no change", "work of separation": "an error in a change of 1.04 J/m², against a bar of 0.45 and 0.54 for predicting no change"}}, "known_limit": "Against measurements of liquid metals on crystals with a gap, this method's works of separation did worse than predicting no change. They are those of ideal, clean faces, and can be many times the measured ones, above all on diamond, SiC and nitrides.", "warnings": ["Nothing tests how far the two crystals would react in time, or whether this interface could be grown. Other faces, endings or oxygen contents can give very different values."], "caution": "Some of these results are doubtful; see the notes after them.", "substrate": {"formula": "RuSb2", "space_group": "Pnnm", "lattice_lengths_A": [5.96, 6.696, 3.201], "face": "(110)", "cells_in_the_ending": 1, "outer_planes_before_relaxing": "Sb, Sb at 1.3 Å, Ru₂ at 2.0 Å, Sb at 2.8 Å", "on_the_relaxed_bare_face": "each element's outermost atom lies at a depth of 0.0 Å for Sb and 1.6 Å for Ru", "hse06_gap_eV": 0.52, "r2scan_rvv10_gap_without_spin_orbit_coupling_eV": 0.17, "spin_orbit_coupling_included": true, "bare_ionisation_energy_eV": 4.9, "bare_electron_affinity_eV": 4.37}, "film": {"formula": "La", "space_group": "P6_3/mmc", "lattice_lengths_A": [3.75, 3.75, 11.956], "face": "(0001)", "cells_in_the_ending": 1, "outer_planes_before_relaxing": "La, La at 3.0 Å", "note": "The lattice lengths are the unstrained crystal's, and the bare levels the strained film's.", "bare_work_function_eV": 3.41}, "fit": "5 cells of La(0001) on 2 of RuSb₂(110), with [1-100] along [001], in 57.4 Å² and 80 atoms; the film is strained by −1.4% and −4.4% in the plane and +4.1% along its normal", "values": {"electron_barrier_eV": -0.06, "hole_barrier_eV": 0.58, "work_of_separation_J_per_m2": 2.56, "shortest_distance_across_A": 2.91, "interface_dipole_eV": -0.91}, "standard_errors": {"electron_barrier_eV": 0.2, "hole_barrier_eV": 0.2, "interface_dipole_eV": 0.2}, "definitions": {"electron_barrier_eV": "The substrate's conduction edge less the Fermi level.", "hole_barrier_eV": "The Fermi level less the substrate's valence edge.", "work_of_separation_J_per_m2": "The energy to part the interface into two relaxed slabs, with the film still strained.", "shortest_distance_across_A": "The shortest distance between an atom of the substrate and one of the film.", "interface_dipole_eV": "How far joining raises the film's levels against the substrate's, from where a common vacuum level puts them.", "standard_errors": "Rough allowances for tied endings, a field in a slab, charge in r²SCAN's bands or a semimetal's gap on the k-mesh. They aren't statistical, and leave out the method's own error."}, "search": ["the learned potential PET-MAD, with D3's dispersion, relaxed 32 placings, and has a work of separation of 2.62 J/m² for this one", "RuSb₂ ends, before relaxing and in one cell of its face, in Sb, Sb at 1.3 Å, Ru₂ at 2.0 Å, Sb at 2.8 Å", "La ends, before relaxing and in one cell of its face, in La, La at 3.0 Å"], "other_endings": [], "bonding": "shortest distance across 2.91 Å (La–Ru, the film's atom first); contacts within 1.17 times their covalent radii and 0.7 Å of both atoms' shortest: La–Ru 7.0 per nm² at 2.91–3.38 Å, La–Sb 26.1 per nm² at 3.09–3.59 Å", "structure": {"cell_A": [[-6.402, 0.0, 0.0], [-3.201, -8.964, 0.0], [0.0, 0.0, 46.08]], "symbols": "Sb Sb Ru Ru Sb Sb Sb Sb Ru Ru Sb Sb Sb Sb Ru Ru Sb Sb Sb Sb Ru Ru Sb Sb Sb Sb Ru Ru Sb Sb Sb Sb Ru Ru Sb Sb Sb Sb Ru Ru Sb Sb Sb Sb Ru Ru Sb Sb Sb Sb Ru Ru Sb Sb Sb Sb Ru Ru Sb Sb La La La La La La La La La La La La La La La La La La La La", "substrate_atoms": 60, "positions_from_the_learned_potential_A": [[-6.4, -5.07, 6.99], [-4.8, -0.08, 7.93], [-6.4, -2.03, 8.7], [-4.8, -6.51, 8.62], [-4.8, -3.97, 9.51], [-6.4, -7.07, 10.68], [-6.4, -0.96, 11.08], [-4.8, -4.07, 12.34], [-6.4, -6.04, 13.13], [-4.8, -1.56, 13.13], [-4.8, -8.01, 13.91], [-6.4, -2.11, 15.18], [-6.4, -4.97, 15.54], [-4.8, -8.04, 16.8], [-6.4, -1.04, 17.58], [-4.8, -5.52, 17.58], [-4.8, -3.01, 18.37], [-6.4, -6.07, 19.63], [-6.4, -8.93, 19.99], [-4.8, -3.03, 21.25], [-6.4, -5.0, 22.03], [-4.8, -0.52, 22.03], [-4.8, -6.97, 22.82], [-6.43, -1.09, 24.06], [-6.45, -3.96, 24.44], [-4.8, -7.01, 25.67], [-6.38, -8.96, 26.55], [-4.79, -4.46, 26.4], [-4.81, -1.95, 26.71], [-6.28, -4.96, 28.57], [-3.2, -5.07, 6.99], [-1.6, -0.08, 7.93], [-3.2, -2.03, 8.7], [-8.0, -6.51, 8.62], [-1.6, -3.97, 9.51], [-3.2, -7.07, 10.68], [-3.2, -0.96, 11.08], [-1.6, -4.07, 12.34], [-3.2, -6.04, 13.13], [-1.6, -1.56, 13.13], [-8.0, -8.01, 13.91], [-3.2, -2.11, 15.18], [-3.2, -4.97, 15.54], [-8.0, -8.04, 16.8], [-3.2, -1.04, 17.58], [-8.0, -5.52, 17.58], [-1.6, -3.01, 18.37], [-3.2, -6.07, 19.63], [-3.2, -8.93, 19.99], [-1.6, -3.03, 21.25], [-3.2, -5.0, 22.03], [-1.6, -0.52, 22.03], [-8.0, -6.97, 22.82], [-3.17, -1.09, 24.07], [-3.15, -3.95, 24.43], [-8.0, -7.01, 25.72], [-3.23, -8.96, 26.54], [-8.0, -4.52, 26.52], [-1.61, -2.01, 27.54], [-3.28, -5.0, 28.6], [-3.81, -1.18, 39.09], [-1.63, -1.18, 36.2], [-3.29, -2.56, 33.17], [-4.71, -8.18, 28.95], [-7.01, -2.97, 39.09], [-4.83, -2.97, 36.2], [-6.23, -4.15, 33.58], [-4.65, -2.17, 29.73], [-7.01, -6.56, 39.09], [-4.83, -6.56, 36.2], [-6.26, -8.35, 32.88], [-4.82, -5.7, 31.29], [-3.81, -4.76, 39.09], [-8.03, -4.77, 36.2], [-2.55, -6.3, 33.11], [-1.53, -3.22, 30.67], [-3.81, -8.35, 39.09], [-8.03, -8.35, 36.2], [-6.38, -0.44, 32.74], [-7.97, -7.52, 29.11]], "relaxed_positions_A": [[-6.4, -5.07, 6.99], [-4.8, -0.08, 7.93], [-6.4, -2.03, 8.7], [-4.8, -6.51, 8.62], [-4.8, -3.97, 9.51], [-6.4, -7.07, 10.68], [-6.4, -0.96, 11.08], [-4.8, -4.07, 12.34], [-6.4, -6.04, 13.13], [-4.8, -1.56, 13.13], [-4.8, -8.01, 13.91], [-6.4, -2.11, 15.18], [-6.4, -4.97, 15.54], [-4.8, -8.04, 16.8], [-6.4, -1.04, 17.58], [-4.8, -5.52, 17.58], [-4.8, -3.01, 18.37], [-6.4, -6.07, 19.63], [-6.4, -8.93, 19.99], [-4.8, -3.03, 21.25], [-6.4, -5.0, 22.03], [-4.8, -0.52, 22.03], [-4.8, -6.97, 22.82], [-6.42, -1.08, 24.06], [-6.43, -3.94, 24.43], [-4.81, -6.98, 25.71], [-6.4, -8.93, 26.56], [-4.8, -4.44, 26.43], [-4.83, -1.92, 26.76], [-6.29, -4.96, 28.55], [-3.2, -5.07, 6.99], [-1.6, -0.08, 7.93], [-3.2, -2.03, 8.7], [-8.0, -6.51, 8.62], [-1.6, -3.97, 9.51], [-3.2, -7.07, 10.68], [-3.2, -0.96, 11.08], [-1.6, -4.07, 12.34], [-3.2, -6.04, 13.13], [-1.6, -1.56, 13.13], [-8.0, -8.01, 13.91], [-3.2, -2.11, 15.18], [-3.2, -4.97, 15.54], [-8.0, -8.04, 16.8], [-3.2, -1.04, 17.58], [-8.0, -5.52, 17.58], [-1.6, -3.01, 18.37], [-3.2, -6.07, 19.63], [-3.2, -8.93, 19.99], [-1.6, -3.03, 21.25], [-3.2, -5.0, 22.03], [-1.6, -0.52, 22.03], [-8.0, -6.97, 22.82], [-3.19, -1.07, 24.07], [-3.16, -3.94, 24.43], [-8.01, -6.99, 25.74], [-3.23, -8.92, 26.54], [-7.99, -4.5, 26.52], [-1.6, -2.01, 27.49], [-3.26, -4.99, 28.57], [-4.03, -0.82, 39.28], [-1.85, -0.83, 36.39], [-3.19, -2.57, 33.36], [-4.73, -8.18, 28.92], [-7.23, -2.62, 39.28], [-5.05, -2.62, 36.39], [-6.34, -4.09, 33.65], [-4.59, -2.26, 29.82], [-7.23, -6.2, 39.28], [-5.05, -6.21, 36.39], [-6.28, -8.26, 33.07], [-4.82, -5.63, 31.27], [-4.03, -4.41, 39.28], [-8.25, -4.41, 36.39], [-2.63, -6.18, 33.35], [-1.49, -3.14, 30.67], [-4.03, -8.0, 39.28], [-8.25, -8.0, 36.39], [-6.27, -0.58, 32.98], [-7.97, -7.57, 29.16]], "largest_force_eV_per_A": 0.078}, "notes_on_the_results": {"warnings": ["Alone, the slab of RuSb₂ has states deep in its gap, as a face that isn't fully reconstructed does. Its bare levels, the dipole and the work may therefore be far from a real surface's, and so may the line-up where the crystals hardly bond.", "The Fermi level has reached r²SCAN's own conduction band, whose carriers hold it back, so the barriers are less sure. The edges are read just behind the relaxed atoms.", "A negative barrier's size isn't reliable, since the edges were corrected after the charge had settled, and the k-mesh misses the band's extremum. It means that there is little or no barrier, and that the other is about the gap.", "The joined cell has rearranged, moving an atom of La in La by 2.0 Å, and another search could end elsewhere.", "In the joined cell, through much of the slab of La, some distances between neighbours have changed by about 0.5 Å beyond any strain, so it may no longer have the structure that is named."]}, "run_times": ["structure search with the learned potential PET-MAD and D3 (80 atoms): 106 s on 16 vCPUs (Intel Xeon).", "r²SCAN+rVV10 potentials and edges of a bulk crystal in our DFT code (6 atoms): 5 s on 16 vCPUs (AMD EPYC).", "HSE06 band edges of a bulk crystal in our DFT code (6 atoms): 38 s on 16 vCPUs (Intel Xeon).", "r²SCAN+rVV10 relaxation of a slab in our DFT code, 2 runs (60 to 80 atoms): 194 to 902 s each on 16 vCPUs (Intel Xeon).", "r²SCAN+rVV10 single point of a slab in our DFT code, 2 runs (60 to 80 atoms): 156 to 592 s each on 16 vCPUs (Intel Xeon).", "r²SCAN+rVV10 relaxation of a slab in our DFT code (20 atoms): 545 s on 16 vCPUs (Intel Xeon).", "r²SCAN+rVV10 single point of a slab in our DFT code (20 atoms): 111 s on 16 vCPUs (Intel Xeon)."]}